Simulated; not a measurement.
{"subject": "Diffusion of the N interstitial along the (10-12) twin boundary of TaN (WC type)", "series": ["Interstitials diffusing along the (10-12) twin boundary of TaN (WC type), in which the moving element changes", "Diffusion of the N interstitial along grain boundaries of TaN (WC type), in which the boundary changes"], "method": "Plane-wave PAW r²SCAN, at a cutoff of 510 eV, with no spin–orbit coupling, zero-point energy, tunnelling or entropy. The periodic cell has 176 sites and one defect, 8.3 Å from its images. Its size is fixed, as are the atoms at its second boundary, 14.3 Å away. The perfect crystal's cell has 128 sites, and meshes that are about as dense. The perfect crystal's lowest form was also relaxed in r²SCAN in a cell of 432 sites. That changes its lowest energy by -0.12 eV in r²SCAN, and the segregation energies count from there. PBEsol and RPBE take r²SCAN's change. The perfect crystal's barriers are still the smaller cell's. A learned potential proposed the defect's forms and the hops between them, some of several atoms at once, within about 4.5 Å of the boundary. An optimiser of ours then relaxed on r²SCAN's forces the forms that might be lowest, and the forms and saddles of the lowest routes, aiming at 0.03 eV/Å, on 5 k-points and with a Gaussian smearing of 0.25 eV. Those runs had no spin. Hops in which atoms pass from site to site in a ring round the cell were left out. Each relaxed hop was traced from end to end, in steps that move no atom by more than about 1 Å, so a short one may have no points but its ends and its top. No frequencies were calculated. Each energy is a single point on 29 k-points, with a search for lower electronic states, extrapolated from a smearing of 0.15 eV. There the program solves a few k-points and interpolates to the rest, and the search's trials take a coarser mesh. The other methods are such single points on r²SCAN's deciding structures, on 29 k-points, scaled to their own volume of TaN: PBEsol (480 eV, lengths × 0.9954) and RPBE (480 eV, lengths × 1.0098). Lengths, charges and moments are r²SCAN's. A route is a chain of hops that carries the defect on without end, at least partly along the named direction, and its migration barrier is its highest point over that defect's lowest form. Of the host's atoms only N was sent from site to site, so forms and routes with antisites weren't sought, though any that turned up count. They could raise or lower the barrier. The clean boundary has the crystal's composition, and a strongly bound defect may mean that a real one doesn't. Each migration barrier counts from the lowest state in its own cell, so where the boundary binds the mover it can have a higher one than the crystal and still carry more.", "known_errors": "In random cases without a gap, a second search, twice as hard and on another potential, changed the easiest direction's value by 0.03 eV on average (2% of the mean value), and by over 0.1 eV in 4 of 32, and the other direction's by 0.02 eV on average (1% of the mean value), and by over 0.1 eV in 3 of 32. In tests, mostly of metals' grain boundaries, a new search in a cell of about twice the area changed the easiest direction's value by 0.15 eV on average (8% of the mean value), and by over 0.1 eV in 7 of 12, and the other direction's by 0.13 eV on average (6% of the mean value), and by over 0.1 eV in 3 of 11. One ordered boundary or interface at 0 K isn't a real one, which is more disordered and has many routes. ", "lab_check": "Too few measurements could be compared to pass or fail our migration barriers in conducting compounds. The mean error of r²SCAN was 1.56 eV for 3 loosely measured activation energies of guests in films of TiN (205% of their size, with all of ours too high). Such measurements disagree widely, and a film may have open gaps between its grains.", "clean_boundary": {"method": "r²SCAN", "crystal": "WC type", "disorientation_deg": 82.25, "energy_J_m2": 1.331, "excess_volume_A": 0.49, "work_of_separation_J_m2": 5.27, "roomiest_hole_radius_A": 2.19, "roomiest_hole_radius_in_the_bulk_A": 1.84, "repeat_in_coincidence_cells": 1, "found_by": "A search of 13,492 trials on interatomic potentials, ranked by the learned PET-MAD, varied the grains' slide, the boundary's number of atoms and its repeat, at the crystal's composition. r²SCAN relaxed the lowest candidates, and this is the lowest of those that ended soundly, or the simplest that ties with it."}, "doubts": ["Some of these results are doubtful; see the notes after them."], "in_the_perfect_crystal": [{"defect": "the N interstitial", "searched": {"PET-MAD": {"starts": 44, "forms": 4, "paths": 220}, "r²SCAN": {"forms": 3, "paths": 1}}, "forms": [{"form": "A", "N_atom_farthest_off_a_site": {"neighbours_A": {"Ta": [1.83, 1.83, 1.83]}, "next_atom_beyond_those_A": 2.38, "Voronoi_volume_A3": 8.2, "from_the_nearest_N_site_A": 2.23, "Bader_charge_e": -1.38}, "host_atoms_well_off_their_sites": 1, "over_the_lowest_form_eV": {"r²SCAN": 0.0}}, {"form": "B", "N_atom_farthest_off_a_site": {"neighbours_A": {"N": [1.3]}, "next_atom_beyond_those_A": 1.98, "Voronoi_volume_A3": 8.3, "from_the_nearest_N_site_A": 0.65, "Bader_charge_e": -1.04}, "over_the_lowest_form_eV": {"r²SCAN": 0.39}}, {"form": "C", "N_atom_farthest_off_a_site": {"neighbours_A": {"N": [1.34]}, "next_atom_beyond_those_A": 2.03, "Voronoi_volume_A3": 8.3, "from_the_nearest_N_site_A": 0.7, "Bader_charge_e": -1.09}, "over_the_lowest_form_eV": {"r²SCAN": 1.2}}], "main_hops": [{"hop": 1, "between_forms": ["A", "C"], "atoms_that_move_A": [["N", 1.78]], "N_at_the_top": {"neighbours_A": {"N": [1.72], "Ta": [1.9, 1.98]}, "next_atom_beyond_those_A": 2.19, "Voronoi_volume_A3": 8.3, "Bader_charge_e": -1.24}, "top_over_its_two_ends_eV": {"r²SCAN": [2.7, 1.5]}, "top_over_the_lowest_form_eV": {"r²SCAN": 2.7}}], "lowest_route_in_any_direction": {"hops_in_a_repeat": 2, "repeat_A": 2.88, "highest_hop": 1, "migration_barrier_eV": {"r²SCAN": 2.7, "PBEsol": 2.22, "RPBE": 2.42}}}], "at_the_boundary": [{"defect": "the N interstitial", "searched": {"PET-MAD": {"starts": 141, "forms": 50, "paths": 976}, "r²SCAN": {"forms": 10, "paths": 13, "further_tops_looked_at": 6}}, "forms": [{"form": "A", "N_atom_farthest_off_a_site": {"height_A": 0.49, "neighbours_A": {"Ta": [2.1, 2.13, 2.13, 2.28, 2.28, 2.5], "N": [2.46, 2.61]}, "next_atom_beyond_those_A": 2.69, "Voronoi_volume_A3": 10.5, "from_the_nearest_N_site_A": 2.35, "Bader_charge_e": -1.76}, "host_atoms_well_off_their_sites": 1, "over_the_lowest_form_eV": {"r²SCAN": 0.0}}, {"form": "B", "N_atom_farthest_off_a_site": {"height_A": 0.81, "neighbours_A": {"Ta": [1.92, 2.0, 2.13, 2.22], "N": [2.38]}, "next_atom_beyond_those_A": 2.86, "Voronoi_volume_A3": 12.2, "from_the_nearest_N_site_A": 2.24, "Bader_charge_e": -1.64}, "host_atoms_well_off_their_sites": 1, "over_the_lowest_form_eV": {"r²SCAN": 0.79}}, {"form": "C", "N_atom_farthest_off_a_site": {"height_A": 0.45, "neighbours_A": {"Ta": [2.12, 2.12, 2.19, 2.27, 2.28, 2.44], "N": [2.47, 2.58]}, "next_atom_beyond_those_A": 2.71, "Voronoi_volume_A3": 10.4, "from_the_nearest_N_site_A": 2.32, "Bader_charge_e": -1.75}, "host_atoms_well_off_their_sites": 2, "over_the_lowest_form_eV": {"r²SCAN": 1.32}}, {"form": "D", "N_atom_farthest_off_a_site": {"height_A": 0.49, "neighbours_A": {"Ta": [2.1, 2.11, 2.2, 2.2, 2.21]}, "next_atom_beyond_those_A": 2.46, "Voronoi_volume_A3": 10.2, "from_the_nearest_N_site_A": 2.33, "Bader_charge_e": -1.74}, "host_atoms_well_off_their_sites": 2, "over_the_lowest_form_eV": {"r²SCAN": 1.4}}, {"form": "E", "N_atom_farthest_off_a_site": {"height_A": 0.44, "neighbours_A": {"Ta": [2.11, 2.11, 2.13, 2.35, 2.35, 2.38], "N": [2.47, 2.61, 2.69]}, "next_atom_beyond_those_A": 3.02, "Voronoi_volume_A3": 10.6, "from_the_nearest_N_site_A": 2.36, "Bader_charge_e": -1.77}, "host_atoms_well_off_their_sites": 2, "over_the_lowest_form_eV": {"r²SCAN": 1.6}}, {"form": "F", "N_atom_farthest_off_a_site": {"height_A": 0.48, "neighbours_A": {"Ta": [2.11, 2.12, 2.21, 2.21, 2.21]}, "next_atom_beyond_those_A": 2.47, "Voronoi_volume_A3": 10.2, "from_the_nearest_N_site_A": 2.35, "Bader_charge_e": -1.76}, "host_atoms_well_off_their_sites": 2, "over_the_lowest_form_eV": {"r²SCAN": 1.69}}, {"form": "G", "N_atom_farthest_off_a_site": {"height_A": 0.5, "neighbours_A": {"Ta": [2.09, 2.14, 2.14, 2.18, 2.19]}, "next_atom_beyond_those_A": 2.48, "Voronoi_volume_A3": 10.1, "from_the_nearest_N_site_A": 2.37, "Bader_charge_e": -1.77}, "host_atoms_well_off_their_sites": 2, "over_the_lowest_form_eV": {"r²SCAN": 1.87}}, {"form": "H", "N_atom_farthest_off_a_site": {"height_A": 0.57, "neighbours_A": {"Ta": [2.07, 2.12, 2.13, 2.13, 2.15]}, "next_atom_beyond_those_A": 2.49, "Voronoi_volume_A3": 9.9, "from_the_nearest_N_site_A": 2.41, "Bader_charge_e": -1.76}, "host_atoms_well_off_their_sites": 2, "over_the_lowest_form_eV": {"r²SCAN": 2.33}}, {"form": "I", "N_atom_farthest_off_a_site": {"height_A": 0.46, "neighbours_A": {"Ta": [2.11, 2.12, 2.13, 2.33, 2.41, 2.43], "N": [2.48, 2.6, 2.7]}, "next_atom_beyond_those_A": 2.98, "Voronoi_volume_A3": 10.8, "from_the_nearest_N_site_A": 2.35, "Bader_charge_e": -1.76}, "host_atoms_well_off_their_sites": 2, "over_the_lowest_form_eV": {"r²SCAN": 3.04}}], "main_hops": [{"hop": 1, "between_forms": ["A", "B"], "atoms_that_move_A": [["N", 1.41]], "N_at_the_top": {"height_A": 0.77, "neighbours_A": {"Ta": [1.99, 2.01, 2.07]}, "next_atom_beyond_those_A": 2.47, "Voronoi_volume_A3": 12.0, "Bader_charge_e": -1.62}, "top_over_its_two_ends_eV": {"r²SCAN": [0.99, 0.2]}, "top_over_the_lowest_form_eV": {"r²SCAN": 0.99}}, {"hop": 2, "between_forms": ["A", "G"], "atoms_that_move_A": [["N", 2.51]], "N_at_the_top": {"height_A": 0.21, "neighbours_A": {"Ta": [1.92, 1.92, 2.06]}, "next_atom_beyond_those_A": 2.66, "Voronoi_volume_A3": 13.3, "Bader_charge_e": -1.68}, "top_over_its_two_ends_eV": {"r²SCAN": [2.95, 1.09]}, "top_over_the_lowest_form_eV": {"r²SCAN": 2.95}}, {"hop": 3, "between_forms": ["I", "E"], "atoms_that_move_A": [["N", 1.74]], "N_at_the_top": {"height_A": 0.35, "neighbours_A": {"Ta": [1.99, 2.0, 2.06]}, "next_atom_beyond_those_A": 2.55, "Voronoi_volume_A3": 12.6, "Bader_charge_e": -1.59}, "top_over_its_two_ends_eV": {"r²SCAN": [0.45, 1.89]}, "top_over_the_lowest_form_eV": {"r²SCAN": 3.49}}, {"hop": 4, "between_forms": ["G", "E"], "atoms_that_move_A": [["N", 2.49]], "N_at_the_top": {"height_A": 1.05, "neighbours_A": {"Ta": [2.07, 2.07]}, "next_atom_beyond_those_A": 2.51, "Voronoi_volume_A3": 13.5, "Bader_charge_e": -1.48}, "top_over_its_two_ends_eV": {"r²SCAN": [1.65, 1.92]}, "top_over_the_lowest_form_eV": {"r²SCAN": 3.52}}, {"hop": 5, "between_forms": ["I", "A"], "atoms_that_move_A": [["N", 2.26]], "N_at_the_top": {"height_A": 1.18, "neighbours_A": {"Ta": [1.91, 2.02, 2.31, 2.4], "N": [2.36]}, "next_atom_beyond_those_A": 2.79, "Voronoi_volume_A3": 12.7, "Bader_charge_e": -1.67, "moment_muB": 0.02}, "top_over_its_two_ends_eV": {"r²SCAN": [0.54, 3.58]}, "top_over_the_lowest_form_eV": {"r²SCAN": 3.58}}], "lowest_route_along_[1-210]": {"hops_in_a_repeat": 2, "repeat_A": {"[1-210]": 2.94, "[10-1-1]": 0.0}, "highest_hop": 1, "migration_barrier_eV": {"r²SCAN": 0.99, "PBEsol": 1.14, "RPBE": 0.93}}, "lowest_route_along_[10-1-1]": {"hops_in_a_repeat": 4, "repeat_A": {"[1-210]": 0.0, "[10-1-1]": 5.85}, "highest_hop": 5, "migration_barrier_eV": {"r²SCAN": 3.58, "PBEsol": 3.64, "RPBE": 3.28}}}], "result": {"in the perfect crystal": {"migration_barrier_eV": {"r²SCAN": 2.7, "PBEsol": 2.22, "RPBE": 2.42}}, "along [1-210]": {"migration_barrier_eV": {"r²SCAN": 0.99, "PBEsol": 1.14, "RPBE": 0.93}}, "along [10-1-1]": {"migration_barrier_eV": {"r²SCAN": 3.58, "PBEsol": 3.64, "RPBE": 3.28}}, "segregation_energy_eV_negative_if_bound": {"r²SCAN": -5.08, "PBEsol": -5.25, "RPBE": -4.56}, "easiest_top_over_the_lowest_state_in_the_perfect_crystal_eV": {"r²SCAN": -4.09, "PBEsol": -4.1, "RPBE": -3.63}, "easiest_direction_less_the_perfect_crystal_eV": {"r²SCAN": -1.71, "PBEsol": -1.07, "RPBE": -1.49}, "agreement": "The methods agree on the sign. In r²SCAN, PBEsol and RPBE the migration barrier is lower along the boundary. They span 0.64 eV, or 37% of the largest.", "with_the_segregation_energy_counted": {"about": "That difference plus the segregation energy is the change in the activation energy of the flux that this defect carries, while it's dilute and in equilibrium with the perfect crystal. A strongly bound one soon fills its sites, and then gains less. Another defect may carry more.", "easiest_direction_less_the_perfect_crystal_eV": {"r²SCAN": -6.78, "PBEsol": -6.32, "RPBE": -6.05}, "agreement": "The methods agree on the sign. In r²SCAN, PBEsol and RPBE that flux has a lower activation energy along the boundary. They span 0.73 eV, or 11% of the largest."}, "log10_rates": {"about": "The common logarithm of (kT/h) exp(−E/kT), per second, with that migration barrier as E. The prefactor is assumed, and entropies and correlation are left out, so it may be off by a few powers of ten. It's for a defect that is already there.", "at_100_C": {"easiest direction": {"r²SCAN": -0.5, "PBEsol": -2.5, "RPBE": 0.3, "spread": 2.8}, "perfect crystal": {"r²SCAN": -23.6, "PBEsol": -17.1, "RPBE": -19.8, "spread": 6.5}}, "at_400_C": {"easiest direction": {"r²SCAN": 5.7, "PBEsol": 4.6, "RPBE": 6.2, "spread": 1.6}, "perfect crystal": {"r²SCAN": -7.1, "PBEsol": -3.5, "RPBE": -5.0, "spread": 3.6}}}}, "structures": {"of": "the N interstitial, at the boundary, relaxed in r²SCAN", "cell_A": [[5.873, 5.8473, 0.0], [-5.873, 5.8473, 0.0], [0.0, 0.0, 28.5803]], "boundary_at_z_A": 14.29, "symbols": "Ta Ta Ta Ta Ta Ta Ta Ta Ta Ta Ta Ta N N N N N N N N N N N N Ta Ta Ta Ta Ta Ta Ta Ta Ta Ta Ta Ta Ta Ta Ta Ta Ta Ta Ta Ta Ta Ta Ta Ta Ta Ta Ta Ta Ta Ta Ta Ta Ta Ta Ta Ta Ta Ta Ta Ta Ta Ta Ta Ta Ta Ta Ta Ta Ta Ta Ta Ta Ta Ta Ta Ta Ta Ta Ta Ta Ta Ta Ta Ta Ta Ta Ta Ta Ta Ta Ta Ta Ta Ta Ta Ta N N N N N N N N N N N N N N N N N N N N N N N N N N N N N N N N N N N N N N N N N N N N N N N N N N N N N N N N N N N N N N N N N N N N N N N N N N N N N", "lowest_form_A": [[-1.47, 10.4, 0.21], [-2.94, 7.7, 1.79], [-1.47, 7.28, 27.57], [1.47, 4.55, 0.21], [0.0, 1.85, 1.79], [1.47, 1.44, 27.57], [1.47, 10.4, 0.21], [-0.0, 7.7, 1.79], [1.47, 7.28, 27.57], [4.4, 10.4, 0.21], [2.94, 7.7, 1.79], [4.4, 7.28, 27.57], [-2.94, 6.3, 0.2], [-2.94, 9.8, 1.61], [-1.47, 10.99, 26.83], [0.0, 0.46, 0.2], [-0.0, 3.95, 1.61], [1.47, 5.14, 26.83], [-0.0, 6.3, 0.2], [-0.0, 9.8, 1.61], [1.47, 10.99, 26.83], [2.94, 6.3, 0.2], [2.94, 9.8, 1.61], [4.4, 10.99, 26.83], [-1.47, 9.98, 3.14], [-2.94, 6.38, 4.38], [-1.47, 8.59, 5.65], [-2.94, 10.8, 6.9], [-1.47, 7.17, 8.16], [-2.94, 9.38, 9.42], [-1.47, 11.6, 10.66], [-2.92, 7.98, 11.96], [-1.46, 10.28, 13.29], [-1.47, 7.15, 14.5], [-2.91, 9.85, 16.09], [-1.46, 7.56, 17.44], [-2.94, 11.16, 18.68], [-1.47, 8.95, 19.95], [-2.94, 6.74, 21.2], [-1.47, 10.37, 22.46], [-2.94, 8.16, 23.72], [-1.47, 5.95, 24.96], [-2.94, 9.55, 26.25], [1.47, 4.14, 3.14], [0.0, 0.53, 4.38], [1.47, 2.74, 5.65], [0.0, 4.96, 6.9], [1.47, 1.32, 8.15], [0.0, 3.54, 9.4], [1.47, 5.75, 10.65], [0.0, 2.13, 11.87], [1.46, 4.41, 13.28], [1.47, 1.35, 14.5], [0.0, 4.0, 16.06], [1.48, 1.7, 17.46], [0.0, 5.31, 18.68], [1.47, 3.1, 19.96], [0.0, 0.89, 21.2], [1.47, 4.52, 22.46], [0.0, 2.31, 23.72], [1.47, 0.1, 24.96], [0.0, 3.71, 26.25], [1.47, 9.98, 3.14], [0.0, 6.38, 4.38], [1.47, 8.59, 5.65], [0.0, 10.8, 6.9], [1.47, 7.17, 8.16], [0.0, 9.39, 9.42], [1.47, 11.6, 10.66], [0.0, 7.98, 11.96], [1.46, 10.28, 13.29], [1.47, 7.15, 14.5], [0.0, 9.86, 16.09], [1.46, 7.56, 17.44], [0.0, 11.16, 18.69], [1.47, 8.95, 19.95], [0.0, 6.74, 21.2], [1.47, 10.37, 22.46], [0.0, 8.16, 23.72], [1.47, 5.95, 24.96], [0.0, 9.55, 26.25], [4.4, 9.98, 3.14], [2.94, 6.38, 4.38], [4.4, 8.59, 5.65], [2.94, 10.8, 6.9], [4.4, 7.17, 8.15], [2.94, 9.38, 9.42], [4.4, 11.6, 10.65], [2.92, 7.98, 11.95], [4.42, 10.26, 13.28], [4.4, 7.2, 14.5], [2.91, 9.85, 16.09], [4.4, 7.55, 17.46], [2.94, 11.16, 18.68], [4.4, 8.95, 19.96], [2.94, 6.74, 21.2], [4.4, 10.37, 22.46], [2.94, 8.16, 23.72], [4.4, 5.95, 24.96], [2.94, 9.55, 26.25], [-1.47, 6.34, 2.82], [-2.94, 8.54, 4.0], [-1.47, 10.77, 5.24], [-2.94, 7.14, 6.49], [-1.47, 9.36, 7.75], [-2.94, 11.57, 8.99], [-1.47, 7.94, 10.25], [-2.94, 10.16, 11.56], [-1.45, 6.54, 12.54], [-2.95, 11.24, 14.49], [-2.93, 7.74, 15.91], [-1.47, 11.2, 17.13], [-2.94, 8.99, 18.3], [-1.47, 6.77, 19.54], [-2.94, 10.4, 20.79], [-1.47, 8.18, 22.05], [-2.94, 5.97, 23.3], [-1.47, 9.6, 24.55], [-2.94, 7.38, 25.83], [1.47, 0.49, 2.82], [0.0, 2.7, 4.0], [1.47, 4.92, 5.24], [0.0, 1.29, 6.49], [1.47, 3.51, 7.74], [0.0, 5.73, 8.99], [1.46, 2.1, 10.23], [0.0, 4.32, 11.48], [1.47, 0.74, 12.55], [-0.0, 2.95, 13.8], [0.0, 1.84, 16.0], [1.46, 5.35, 17.12], [0.0, 3.14, 18.3], [1.47, 0.92, 19.54], [0.0, 4.55, 20.79], [1.47, 2.34, 22.05], [0.0, 0.12, 23.3], [1.47, 3.75, 24.55], [0.0, 1.54, 25.83], [1.47, 6.34, 2.82], [0.0, 8.54, 4.0], [1.47, 10.77, 5.24], [0.0, 7.14, 6.49], [1.47, 9.36, 7.75], [0.0, 11.57, 8.99], [1.47, 7.94, 10.25], [0.0, 10.17, 11.54], [1.45, 6.54, 12.54], [0.0, 11.29, 14.5], [0.0, 7.76, 15.9], [1.47, 11.2, 17.13], [0.0, 8.99, 18.3], [1.47, 6.77, 19.54], [0.0, 10.4, 20.79], [1.47, 8.18, 22.05], [0.0, 5.97, 23.3], [1.47, 9.6, 24.55], [0.0, 7.38, 25.83], [4.4, 6.34, 2.82], [2.94, 8.54, 4.0], [4.4, 10.77, 5.24], [2.94, 7.14, 6.49], [4.4, 9.36, 7.74], [2.93, 11.57, 8.99], [4.41, 7.95, 10.23], [2.94, 10.16, 11.56], [4.4, 6.58, 12.55], [2.95, 11.24, 14.49], [2.93, 7.74, 15.91], [4.41, 11.2, 17.11], [2.94, 8.99, 18.3], [4.4, 6.77, 19.54], [2.94, 10.4, 20.79], [4.4, 8.18, 22.05], [2.94, 5.97, 23.3], [4.4, 9.6, 24.55], [2.94, 7.38, 25.83], [0.0, 5.45, 14.52]], "top_of_the_easiest_route_A": [[-1.47, 10.4, 0.21], [-2.94, 7.7, 1.79], [-1.47, 7.28, 27.57], [1.47, 4.55, 0.21], [0.0, 1.85, 1.79], [1.47, 1.44, 27.57], [1.47, 10.4, 0.21], [0.0, 7.7, 1.79], [1.47, 7.28, 27.57], [4.4, 10.4, 0.21], [2.94, 7.7, 1.79], [4.4, 7.28, 27.57], [-2.94, 6.3, 0.2], [-2.94, 9.8, 1.61], [-1.47, 10.99, 26.83], [0.0, 0.46, 0.2], [0.0, 3.95, 1.61], [1.47, 5.14, 26.83], [0.0, 6.3, 0.2], [0.0, 9.8, 1.61], [1.47, 10.99, 26.83], [2.94, 6.3, 0.2], [2.94, 9.8, 1.61], [4.4, 10.99, 26.83], [-1.47, 9.98, 3.14], [-2.93, 6.36, 4.37], [-1.46, 8.57, 5.65], [-2.93, 10.78, 6.89], [-1.46, 7.15, 8.15], [-2.93, 9.35, 9.4], [-1.47, 11.54, 10.63], [-2.95, 7.96, 11.95], [-1.46, 10.22, 13.25], [-1.47, 7.25, 14.5], [-2.94, 9.86, 16.1], [-1.48, 7.58, 17.45], [-2.95, 11.19, 18.68], [-1.48, 8.97, 19.96], [-2.94, 6.76, 21.21], [-1.48, 10.38, 22.46], [-2.94, 8.17, 23.72], [-1.47, 5.95, 24.96], [-2.94, 9.56, 26.25], [1.47, 4.13, 3.14], [0.0, 0.52, 4.37], [1.47, 2.72, 5.64], [0.01, 4.94, 6.89], [1.48, 1.3, 8.14], [0.01, 3.51, 9.4], [1.48, 5.72, 10.64], [0.02, 2.04, 11.85], [1.41, 4.4, 13.26], [1.5, 1.26, 14.53], [-0.02, 4.04, 16.12], [1.46, 1.74, 17.45], [-0.01, 5.34, 18.69], [1.46, 3.12, 19.96], [-0.01, 0.91, 21.21], [1.46, 4.54, 22.46], [-0.0, 2.32, 23.72], [1.46, 0.11, 24.96], [-0.0, 3.71, 26.25], [1.47, 9.98, 3.14], [0.0, 6.36, 4.37], [1.47, 8.57, 5.65], [0.01, 10.78, 6.89], [1.48, 7.15, 8.15], [0.01, 9.35, 9.41], [1.48, 11.54, 10.64], [0.0, 7.96, 11.94], [1.44, 10.23, 13.28], [1.46, 7.15, 14.5], [-0.01, 9.85, 16.11], [1.46, 7.58, 17.44], [-0.02, 11.19, 18.68], [1.46, 8.97, 19.95], [-0.01, 6.76, 21.21], [1.46, 10.38, 22.46], [-0.0, 8.17, 23.72], [1.46, 5.95, 24.96], [-0.0, 9.56, 26.25], [4.41, 9.98, 3.14], [2.94, 6.36, 4.37], [4.41, 8.57, 5.65], [2.94, 10.78, 6.9], [4.41, 7.14, 8.14], [2.95, 9.35, 9.42], [4.41, 11.57, 10.65], [2.94, 7.93, 11.97], [4.25, 10.42, 13.34], [4.39, 6.97, 14.56], [2.9, 9.88, 16.12], [4.39, 7.59, 17.44], [2.92, 11.19, 18.69], [4.39, 8.97, 19.96], [2.93, 6.76, 21.2], [4.4, 10.38, 22.46], [2.93, 8.17, 23.72], [4.4, 5.95, 24.96], [2.94, 9.56, 26.25], [-1.47, 6.33, 2.82], [-2.93, 8.53, 4.0], [-1.46, 10.75, 5.23], [-2.93, 7.12, 6.48], [-1.46, 9.33, 7.74], [-2.93, 11.54, 8.98], [-1.46, 7.91, 10.25], [-2.95, 10.12, 11.53], [-1.47, 6.56, 12.54], [-3.0, 11.19, 14.45], [-2.95, 7.78, 15.92], [-1.49, 11.23, 17.11], [-2.95, 9.02, 18.31], [-1.48, 6.79, 19.54], [-2.95, 10.42, 20.79], [-1.48, 8.2, 22.05], [-2.94, 5.98, 23.3], [-1.47, 9.61, 24.55], [-2.94, 7.39, 25.83], [1.47, 0.48, 2.82], [0.0, 2.68, 4.0], [1.47, 4.91, 5.23], [0.01, 1.27, 6.48], [1.48, 3.48, 7.74], [0.01, 5.7, 8.99], [1.49, 2.07, 10.22], [0.04, 4.31, 11.48], [1.45, 0.67, 12.54], [-0.81, 2.78, 13.52], [-0.0, 1.91, 15.9], [1.45, 5.38, 17.12], [-0.01, 3.18, 18.3], [1.46, 0.95, 19.54], [-0.01, 4.57, 20.8], [1.46, 2.35, 22.05], [-0.01, 0.14, 23.3], [1.46, 3.76, 24.55], [-0.0, 1.54, 25.83], [1.47, 6.33, 2.82], [0.0, 8.53, 4.0], [1.47, 10.75, 5.23], [0.01, 7.12, 6.49], [1.48, 9.33, 7.75], [0.01, 11.54, 8.98], [1.5, 7.91, 10.26], [0.0, 10.12, 11.52], [1.46, 6.53, 12.54], [-0.02, 11.23, 14.52], [-0.01, 7.76, 15.92], [1.45, 11.24, 17.13], [-0.01, 9.02, 18.3], [1.46, 6.79, 19.54], [-0.01, 10.42, 20.79], [1.46, 8.2, 22.05], [-0.01, 5.98, 23.3], [1.46, 9.61, 24.55], [-0.0, 7.39, 25.83], [4.41, 6.33, 2.82], [2.94, 8.53, 4.0], [4.41, 10.75, 5.23], [2.94, 7.12, 6.48], [4.41, 9.33, 7.74], [2.95, 11.54, 8.99], [4.43, 7.9, 10.24], [2.94, 10.13, 11.55], [4.41, 6.47, 12.52], [2.88, 11.35, 14.58], [2.93, 7.74, 15.9], [4.39, 11.23, 17.14], [2.92, 9.02, 18.3], [4.39, 6.8, 19.54], [2.93, 10.42, 20.8], [4.4, 8.2, 22.05], [2.93, 5.98, 23.3], [4.4, 9.61, 24.55], [2.93, 7.39, 25.83], [-0.02, 5.42, 14.52]]}, "notes_on_the_results": {"doubts": ["For the N interstitial, at the boundary: in this narrow cell it can travel through its periodic image, by a closed row of displaced atoms or by leaving a part of itself behind, which is no lone defect's route. Such forms, and the hops whose proposed paths do so, were set aside. "]}, "run_times": ["search for forms and paths on the learned potential PET-MAD, 2 runs (177 atoms): 2,724 to 6,795 s each on 16 vCPUs (Intel Xeon).", "r²SCAN relaxations of forms, paths and saddles in the DFT code, in which at least one calculation stopped for want of memory, 27 runs: 420 to 1,610 s each on 8 vCPUs (AMD EPYC, AMD EPYC 9755, Intel Xeon).", "r²SCAN relaxations of forms, paths and saddles in the DFT code, 27 runs (177 atoms): 378 to 4,027 s each on 16 vCPUs (AMD EPYC, AMD EPYC 9755, Intel Xeon, Intel Xeon 6975P-C, Intel Xeon Platinum 8259CL, Intel Xeon Platinum 8488C).", "search for forms and paths on the learned potential PET-MAD, 12 runs (129 to 177 atoms): 4 to 2,804 s each on 8 vCPUs (AMD EPYC, Intel Xeon).", "r²SCAN relaxations of forms, paths and saddles in the DFT code, 5 runs (129 to 177 atoms): 362 to 3,908 s each on 8 vCPUs (AMD EPYC, Intel Xeon).", "r²SCAN single point, with a search for lower electronic states, in the DFT code, 21 runs (129 to 433 atoms): 38 to 138 s each on one H100.", "PBEsol stresses of the perfect crystal, for its lattice, in the DFT code (2 atoms): 7 s on 16 vCPUs (AMD EPYC).", "PBEsol single point, with a search for lower electronic states, in the DFT code, 5 runs (129 to 177 atoms): 26 to 66 s each on one H100.", "RPBE stresses of the perfect crystal, for its lattice, in the DFT code (2 atoms): 10 s on 16 vCPUs (AMD EPYC).", "RPBE single point, with a search for lower electronic states, in the DFT code, 5 runs (129 to 177 atoms): 29 to 49 s each on one H100.", "r²SCAN single point, with a search for lower electronic states, in the DFT code, 2 runs (128 to 176 atoms): 491 to 1,677 s each on 16 vCPUs (AMD EPYC, Intel Xeon 6975P-C).", "PBEsol single point, with a search for lower electronic states, in the DFT code, 2 runs (128 to 176 atoms): 308 to 1,180 s each on 16 vCPUs (AMD EPYC, Intel Xeon 6975P-C).", "RPBE single point, with a search for lower electronic states, in the DFT code, 2 runs (128 to 176 atoms): 261 to 1,127 s each on 16 vCPUs (AMD EPYC, Intel Xeon 6975P-C).", "r²SCAN relaxation (129 atoms): 339 s on 8 vCPUs (AMD EPYC).", "r²SCAN relaxation (433 atoms): 31 s on one H100."]}